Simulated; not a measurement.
{"series": "Reactions of Si(CH3)4 in the gas: exchange at Si–CH3", "what_changes": "the other molecule", "about": "These values are gathered from the members' own records, and the series may have further members that aren't given here. A pair of members is compared in the methods that have both. The methods disagree on it if two put it in opposite orders, each by more than any stated margin, and it's otherwise too close to tell if one is within that margin. Signs are counted likewise. A percentage is null where the mean size is within the margin. Agreement between methods doesn't show that they're right.", "quantities": [{"quantity": "the reaction's enthalpy at 298 K, in kJ/mol", "methods_and_checks": ["Single points in def2-TZVPD in PySCF, on ωB97X-D3(BJ) structures (or in a few cases ωB97X-V's) that the learned potential OrbMol-v2 proposed, with harmonic thermal terms. Each is one reaction of free molecules in the gas, which was listed by rule, and the pair may react faster in another way. Against measurements on small molecules, ωB97M-V missed three of our five marks. Its reaction enthalpies are off by 7 kJ/mol on average (8%) in 27 cases with no transition metal, which passed, and by 20 (24%) in 14 with one, which missed. Its 16 rates of abstraction are off threefold on average, which passed. Its 12 other rates are off twentyfold, and their changes between like cases by 106%, which missed. The worst are its only two of transition metals: Ti(NMe2)4 with NH3 is ten million times too slow, for no known reason, and Fe(CO)4 with H2, which changes spin, 20,000 times too fast. Its 20 activation energies are off by 7 kJ/mol (42%), which missed. In that order CCSD(T), which lacks that Ti case, is off by 6%, 16%, elevenfold, eightfold and 21%. Four more cases have no calculated rate. Nearly all the rates are of silanes and germanes, and none is of Mo, W, Ru, Rh or Ir, nor of an exchange between centres, a silylation, an addition to an oxo or a transfer of O."], "members": [{"member": "Si(CH3)4 + AlCl3 → SiCl(CH3)3 + Al(CH3)Cl2", "ωB97M-V": 23.2, "PW6B95-D3(BJ)": 23.3, "PBE0-D3(BJ)": 23.1, "r²SCAN-D4": 25.6}, {"member": "Si(CH3)4 + AlH3 → SiH(CH3)3 + AlH2(CH3)", "ωB97M-V": 2.5, "PW6B95-D3(BJ)": -0.1, "PBE0-D3(BJ)": 1.5, "r²SCAN-D4": 0.0}, {"member": "Si(CH3)4 + BH3 → SiH(CH3)3 + BH2CH3", "ωB97M-V": -9.2, "PW6B95-D3(BJ)": -12.9, "PBE0-D3(BJ)": -12.7, "r²SCAN-D4": -12.6}, {"member": "Si(CH3)4 + CH3C(O)OH → Si(CH3)3(OC(CH3)(O)) + CH4", "ωB97M-V": -108.8, "PW6B95-D3(BJ)": -110.2, "PBE0-D3(BJ)": -100.6, "r²SCAN-D4": -109.7}, {"member": "Si(CH3)4 + CH3CH2OH → Si(CH3)3(OCH2CH3) + CH4", "ωB97M-V": -109.7, "PW6B95-D3(BJ)": -110.8, "PBE0-D3(BJ)": -102.3, "r²SCAN-D4": -111.9}, {"member": "Si(CH3)4 + CH3OH → Si(CH3)3(OCH3) + CH4", "ωB97M-V": -109.0, "PW6B95-D3(BJ)": -110.1, "PBE0-D3(BJ)": -101.5, "r²SCAN-D4": -111.4}, {"member": "Si(CH3)4 + CH3SH → Si(CH3)3(SCH3) + CH4", "ωB97M-V": -63.3, "PW6B95-D3(BJ)": -68.3, "PBE0-D3(BJ)": -67.3, "r²SCAN-D4": -67.8}, {"member": "Si(CH3)4 + GeH4 → SiH(CH3)3 + GeH3CH3", "ωB97M-V": 20.1, "PW6B95-D3(BJ)": 17.4, "PBE0-D3(BJ)": 18.8, "r²SCAN-D4": 20.2}, {"member": "Si(CH3)4 + HBr → SiBr(CH3)3 + CH4", "ωB97M-V": -110.0, "PW6B95-D3(BJ)": -114.3, "PBE0-D3(BJ)": -111.4, "r²SCAN-D4": -112.9}, {"member": "Si(CH3)4 + HCOOH → Si(CH3)3(OCHO) + CH4", "ωB97M-V": -109.7, "PW6B95-D3(BJ)": -111.4, "PBE0-D3(BJ)": -101.8, "r²SCAN-D4": -110.9}, {"member": "Si(CH3)4 + HCl → SiCl(CH3)3 + CH4", "ωB97M-V": -114.0, "PW6B95-D3(BJ)": -117.9, "PBE0-D3(BJ)": -113.4, "r²SCAN-D4": -117.5}, {"member": "Si(CH3)4 + HI → SiI(CH3)3 + CH4", "ωB97M-V": -96.4, "PW6B95-D3(BJ)": -102.4, "PBE0-D3(BJ)": -101.4, "r²SCAN-D4": -100.0}, {"member": "Si(CH3)4 + N2H4 → Si(CH3)3(NHNH2) + CH4", "ωB97M-V": -61.1, "PW6B95-D3(BJ)": -61.4, "PBE0-D3(BJ)": -56.6, "r²SCAN-D4": -62.1}, {"member": "Si(CH3)4 + PH3 → CH3Si(CH3)2PH2 + CH4", "ωB97M-V": -18.6, "PW6B95-D3(BJ)": -25.7, "PBE0-D3(BJ)": -28.3, "r²SCAN-D4": -25.9}, {"member": "Si(CH3)4 + Si2H6 → CH3Si(CH3)2SiH3 + SiH3CH3", "ωB97M-V": 9.2, "PW6B95-D3(BJ)": 7.3, "PBE0-D3(BJ)": 7.4, "r²SCAN-D4": 9.0}, {"member": "Si(CH3)4 + Si2H6 → SiH(CH3)3 + CH3SiH2SiH3", "ωB97M-V": 7.7, "PW6B95-D3(BJ)": 5.7, "PBE0-D3(BJ)": 6.3, "r²SCAN-D4": 7.1}, {"member": "Si(CH3)4 + SiH2Cl2 → SiCl(CH3)3 + SiH2ClCH3", "ωB97M-V": -26.9, "PW6B95-D3(BJ)": -26.8, "PBE0-D3(BJ)": -27.2, "r²SCAN-D4": -26.9}, {"member": "Si(CH3)4 + SiH3N(CH3)2 → Si(CH3)3(N(CH3)2) + SiH3CH3", "ωB97M-V": -7.4, "PW6B95-D3(BJ)": -6.5, "PBE0-D3(BJ)": -6.5, "r²SCAN-D4": -7.1}, {"member": "Si(CH3)4 + SiH4 → CH3Si(CH3)2SiH3 + CH4", "ωB97M-V": 10.8, "PW6B95-D3(BJ)": -0.5, "PBE0-D3(BJ)": -4.7, "r²SCAN-D4": 0.7}, {"member": "Si(CH3)4 + Zn(C2H5)2 → Si(CH2CH3)(CH3)3 + Zn(C2H5)(CH3)", "ωB97M-V": -9.8, "PW6B95-D3(BJ)": -8.6, "PBE0-D3(BJ)": -8.7, "r²SCAN-D4": -7.7}], "agreement": {"margin": 4.0, "all methods": {"on_each_member's_sign": {"agree": 18, "disagree": 1, "too_close_to_tell": 1}, "on_each_pair's_order": {"agree": 163, "disagree": 1, "too_close_to_tell": 26}}, "PW6B95-D3(BJ) against ωB97M-V": {"on_each_member's_sign": {"agree": 18, "disagree": 0, "too_close_to_tell": 2}, "on_each_pair's_order": {"agree": 169, "disagree": 0, "too_close_to_tell": 21}, "mean_difference": -2.69, "mean_absolute_difference_as_percent_of_the_mean_size": 5.7, "mean_absolute_difference_in_changes_between_members_as_percent_of_their_mean_size": 5.5}, "PBE0-D3(BJ) against ωB97M-V": {"on_each_member's_sign": {"agree": 18, "disagree": 1, "too_close_to_tell": 1}, "on_each_pair's_order": {"agree": 163, "disagree": 1, "too_close_to_tell": 26}, "mean_difference": -0.345, "mean_absolute_difference_as_percent_of_the_mean_size": 8.1, "mean_absolute_difference_in_changes_between_members_as_percent_of_their_mean_size": 10.7}, "r²SCAN-D4 against ωB97M-V": {"on_each_member's_sign": {"agree": 18, "disagree": 0, "too_close_to_tell": 2}, "on_each_pair's_order": {"agree": 169, "disagree": 0, "too_close_to_tell": 21}, "mean_difference": -2.07, "mean_absolute_difference_as_percent_of_the_mean_size": 5.0, "mean_absolute_difference_in_changes_between_members_as_percent_of_their_mean_size": 5.3}}}, {"quantity": "the enthalpy of the fastest path's highest saddle over the free reactants at 298 K, in kJ/mol", "methods_and_checks": ["Single points in def2-TZVPD in PySCF, on ωB97X-D3(BJ) structures (or in a few cases ωB97X-V's) that the learned potential OrbMol-v2 proposed, with harmonic thermal terms. Each is one reaction of free molecules in the gas, which was listed by rule, and the pair may react faster in another way. Against measurements on small molecules, ωB97M-V missed three of our five marks. Its reaction enthalpies are off by 7 kJ/mol on average (8%) in 27 cases with no transition metal, which passed, and by 20 (24%) in 14 with one, which missed. Its 16 rates of abstraction are off threefold on average, which passed. Its 12 other rates are off twentyfold, and their changes between like cases by 106%, which missed. The worst are its only two of transition metals: Ti(NMe2)4 with NH3 is ten million times too slow, for no known reason, and Fe(CO)4 with H2, which changes spin, 20,000 times too fast. Its 20 activation energies are off by 7 kJ/mol (42%), which missed. In that order CCSD(T), which lacks that Ti case, is off by 6%, 16%, elevenfold, eightfold and 21%. Four more cases have no calculated rate. Nearly all the rates are of silanes and germanes, and none is of Mo, W, Ru, Rh or Ir, nor of an exchange between centres, a silylation, an addition to an oxo or a transfer of O."], "members": [{"member": "Si(CH3)4 + AlCl3 → SiCl(CH3)3 + Al(CH3)Cl2", "ωB97M-V": 99.7, "PW6B95-D3(BJ)": 92.9, "PBE0-D3(BJ)": 96.2, "r²SCAN-D4": 100.8}, {"member": "Si(CH3)4 + AlH3 → SiH(CH3)3 + AlH2(CH3)", "ωB97M-V": 90.0, "PW6B95-D3(BJ)": 79.5, "PBE0-D3(BJ)": 76.2, "r²SCAN-D4": 73.3}, {"member": "Si(CH3)4 + BH3 → SiH(CH3)3 + BH2CH3", "ωB97M-V": 49.5, "PW6B95-D3(BJ)": 41.3, "PBE0-D3(BJ)": 34.2, "r²SCAN-D4": 39.5}, {"member": "Si(CH3)4 + CH3C(O)OH → Si(CH3)3(OC(CH3)(O)) + CH4", "ωB97M-V": 164.2, "PW6B95-D3(BJ)": 164.1, "PBE0-D3(BJ)": 159.1, "r²SCAN-D4": 148.8}, {"member": "Si(CH3)4 + CH3CH2OH → Si(CH3)3(OCH2CH3) + CH4", "ωB97M-V": 184.5, "PW6B95-D3(BJ)": 187.6, "PBE0-D3(BJ)": 181.6, "r²SCAN-D4": 174.7}, {"member": "Si(CH3)4 + CH3OH → Si(CH3)3(OCH3) + CH4", "ωB97M-V": 185.0, "PW6B95-D3(BJ)": 187.5, "PBE0-D3(BJ)": 182.4, "r²SCAN-D4": 175.4}, {"member": "Si(CH3)4 + CH3SH → Si(CH3)3(SCH3) + CH4", "ωB97M-V": 223.9, "PW6B95-D3(BJ)": 215.9, "PBE0-D3(BJ)": 205.3, "r²SCAN-D4": 202.9}, {"member": "Si(CH3)4 + GeH4 → SiH(CH3)3 + GeH3CH3", "ωB97M-V": 338.6, "PW6B95-D3(BJ)": 327.7, "PBE0-D3(BJ)": 325.3, "r²SCAN-D4": 328.5}, {"member": "Si(CH3)4 + HBr → SiBr(CH3)3 + CH4", "ωB97M-V": 134.7, "PW6B95-D3(BJ)": 130.5, "PBE0-D3(BJ)": 124.7, "r²SCAN-D4": 124.0}, {"member": "Si(CH3)4 + HCOOH → Si(CH3)3(OCHO) + CH4", "ωB97M-V": 165.4, "PW6B95-D3(BJ)": 164.4, "PBE0-D3(BJ)": 160.1, "r²SCAN-D4": 149.8}, {"member": "Si(CH3)4 + HCl → SiCl(CH3)3 + CH4", "ωB97M-V": 147.1, "PW6B95-D3(BJ)": 143.2, "PBE0-D3(BJ)": 137.8, "r²SCAN-D4": 134.4}, {"member": "Si(CH3)4 + HI → SiI(CH3)3 + CH4", "ωB97M-V": 133.1, "PW6B95-D3(BJ)": 128.3, "PBE0-D3(BJ)": 120.7, "r²SCAN-D4": 123.0}, {"member": "Si(CH3)4 + N2H4 → Si(CH3)3(NHNH2) + CH4", "ωB97M-V": 206.7, "PW6B95-D3(BJ)": 208.4, "PBE0-D3(BJ)": 199.9, "r²SCAN-D4": 196.2}, {"member": "Si(CH3)4 + PH3 → CH3Si(CH3)2PH2 + CH4", "ωB97M-V": 287.7, "PW6B95-D3(BJ)": 277.3, "PBE0-D3(BJ)": 262.9, "r²SCAN-D4": 263.5}, {"member": "Si(CH3)4 + Si2H6 → CH3Si(CH3)2SiH3 + SiH3CH3", "ωB97M-V": 343.2, "PW6B95-D3(BJ)": 328.8, "PBE0-D3(BJ)": 327.6, "r²SCAN-D4": 335.9}, {"member": "Si(CH3)4 + Si2H6 → SiH(CH3)3 + CH3SiH2SiH3", "ωB97M-V": 293.7, "PW6B95-D3(BJ)": 281.4, "PBE0-D3(BJ)": 277.0, "r²SCAN-D4": 283.3}, {"member": "Si(CH3)4 + SiH2Cl2 → SiCl(CH3)3 + SiH2ClCH3", "ωB97M-V": 217.7, "PW6B95-D3(BJ)": 210.0, "PBE0-D3(BJ)": 211.3, "r²SCAN-D4": 219.6}, {"member": "Si(CH3)4 + SiH3N(CH3)2 → Si(CH3)3(N(CH3)2) + SiH3CH3", "ωB97M-V": 203.9, "PW6B95-D3(BJ)": 202.9, "PBE0-D3(BJ)": 205.9, "r²SCAN-D4": 209.2}, {"member": "Si(CH3)4 + SiH4 → CH3Si(CH3)2SiH3 + CH4", "ωB97M-V": 328.7, "PW6B95-D3(BJ)": 315.3, "PBE0-D3(BJ)": 299.2, "r²SCAN-D4": 303.0}, {"member": "Si(CH3)4 + Zn(C2H5)2 → Si(CH2CH3)(CH3)3 + Zn(C2H5)(CH3)", "ωB97M-V": 205.1, "PW6B95-D3(BJ)": 200.2, "PBE0-D3(BJ)": 201.2, "r²SCAN-D4": 194.6}], "agreement": {"margin": 4.0, "all methods": {"on_each_member's_sign": {"agree": 20, "disagree": 0}, "on_each_pair's_order": {"agree": 180, "disagree": 3, "too_close_to_tell": 7}}, "PW6B95-D3(BJ) against ωB97M-V": {"on_each_member's_sign": {"agree": 20, "disagree": 0}, "on_each_pair's_order": {"agree": 182, "disagree": 0, "too_close_to_tell": 8}, "mean_difference": -5.76, "mean_absolute_difference_as_percent_of_the_mean_size": 3.2, "mean_absolute_difference_in_changes_between_members_as_percent_of_their_mean_size": 6.5}, "PBE0-D3(BJ) against ωB97M-V": {"on_each_member's_sign": {"agree": 20, "disagree": 0}, "on_each_pair's_order": {"agree": 181, "disagree": 1, "too_close_to_tell": 8}, "mean_difference": -10.7, "mean_absolute_difference_as_percent_of_the_mean_size": 5.4, "mean_absolute_difference_in_changes_between_members_as_percent_of_their_mean_size": 9.3}, "r²SCAN-D4 against ωB97M-V": {"on_each_member's_sign": {"agree": 20, "disagree": 0}, "on_each_pair's_order": {"agree": 182, "disagree": 2, "too_close_to_tell": 6}, "mean_difference": -11.1, "mean_absolute_difference_as_percent_of_the_mean_size": 6.0, "mean_absolute_difference_in_changes_between_members_as_percent_of_their_mean_size": 8.9}}}]}